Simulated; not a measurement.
{"title": "B dissolved in Al₃Sc, between its sites and at its vacancies", "series": ["B in intermetallic compounds, at vacancies", "B in intermetallic compounds, between the sites", "Light impurities in Al₃Sc, at Al vacancies", "Light impurities in Al₃Sc, at Sc vacancies", "Light impurities in Al₃Sc, between the sites"], "method": "Plane-wave PAW DFT in VASP 6.6.1, in a neutral periodic cell of the ideal crystal, of fixed size, with no spin–orbit coupling. The supercells have no spin, though PBEsol tested the guest's main structures for a moment. The learned potentials PET-OMat-S 1.0 and PET-MAD-S 1.6 proposed structures and shaped the optimiser's steps, and give none of the values. r²SCAN relaxed them with quicker settings: a coarse 2×2×2 k-mesh, a smearing of 0.2 eV, a cutoff of 400 eV, and softer PAW datasets, some with fewer semicore shells. Those also gave the guest's force constants, by central differences with the host held still. Its final energies are single points at 500 eV, with the recommended or harder datasets, on a 5×5×5 mesh in the coarse mesh's density (Harris's energy), extrapolated from a smearing of 0.1 eV to none. For those each structure was given any symmetry that it had within 0.1 Å, and stretched to those datasets' lattice, which was relaxed at 800 eV. r²SCAN+rVV10, PBEsol and RPBE gave single points at those structures on the coarse mesh, stretched to each one's own lattice (for r²SCAN+rVV10 only to first order, by the pressure), and take r²SCAN's correction for the mesh and its force constants. Each relaxed its own gases and elements.", "search": "Each potential relaxed the guest from starts all over the crystal and within 2.8 Å of each vacancy, and shook the lowest forms. Forms with a neighbour of another element in the vacancy, and the guest at that neighbour's site, were also sought. r²SCAN screened the unlike low ones by single points, and relaxed the likeliest. A lower form can be missed, and the guest meets no other defect or guest. Twenty random cases were searched again, harder and from another seed but with the same potentials. They gave no lower interstitial, and one trap that was 0.04 eV lower. ", "definitions": "A solution energy is that of putting one guest atom in the crystal, in the lowest form found, and is positive where that costs energy. It's static unless it has the zero-point energies, of the guest and the gas alone. At a vacancy the guest may take the empty site or lie beside it, and the removed atom joins its own pure element (face-centred cubic Al; hexagonal close-packed Sc), so those energies are lower in a crystal that is poor in that element, and the sites are not for one equilibrium. A binding energy is that gained when an interstitial guest meets a vacancy that is already there. A solubility is the guests per host atom in equilibrium with 1 bar of each named gas, for an ideal gas and guests that don't meet. Above about −2 it only says how far the guest's activity must fall for the solution to be dilute, and any compound that the guest forms with the host would cap it. Values at a temperature count the guest's own harmonic vibrations and its equivalent places, but not the host's vibrations, expansion, melting or changes of phase, which can be worth a decade or two. A relaxation volume is the defect's swelling of the crystal at a fixed shape: the rise in the cell's pressure times its volume, over the bulk modulus for an even scaling of the perfect crystal. A free crystal's can differ much where the crystal is anisotropic or its atoms shift under pressure, and a small one even in sign. The strain energy is roughly what the even swelling would release, and hasn't been taken off.", "known_errors": "We found no sound measurement for this sort of guest and host, so these values are unchecked. In tests, a still finer mesh moved solution and binding energies by up to 0.07 eV (6%) in eight cases, harder datasets at 600 eV by up to 0.04 eV (1%) in six, and a self-consistent density moved five solution energies by up to 0.03 eV (1%). Seventeen metals' vacancies were within 3% of a second program's. The fine mesh's own correction can be 0.6 eV (20 to 60%), so the other methods, which borrow it, aren't wholly independent. The cell's size wasn't tested. Relaxation volumes come from the coarse mesh, and were up to 12% off for five interstitials, and probably about 20% for copper's vacancy, though one doubtful test gave 50%.", "host": {"name": "Al₃Sc", "structure": "Cu₃Au type", "space_group": "Pm-3m (221)", "r²SCAN lattice constants, Å": [4.087, 4.087, 4.087], "r²SCAN bulk modulus, under a uniform stretch with no relaxation, GPa": 92, "supercell": "108 sites, about 12 Å or more from their images", "formation energy, eV per atom": {"r²SCAN": -0.49, "r²SCAN+rVV10": -0.49, "PBEsol": -0.47, "RPBE": -0.44}, "r²SCAN mean Bader charges, e": {"Al": -0.42, "Sc": 1.25}}, "forms": {"as an interstitial": {"solution energy, eV": {"from α-rhombohedral B": {"static": {"r²SCAN": 1.55, "r²SCAN+rVV10": 1.58, "PBEsol": 1.57, "RPBE": 1.43}}, "from B₂H₆, leaving H₂": {"static": {"r²SCAN": 1.68, "r²SCAN+rVV10": 1.61, "PBEsol": 1.62, "RPBE": 1.57}, "with zero-point energies": {"r²SCAN": 1.36, "r²SCAN+rVV10": 1.29, "PBEsol": 1.31, "RPBE": 1.26}}}, "agreement": "r²SCAN, r²SCAN+rVV10, PBEsol and RPBE put the static solution energy from α-rhombohedral B from 1.43 to 1.58 eV, a spread of 10% of r²SCAN's value.", "log₁₀ of the solubility in this form": {"under B₂H₆ and H₂": {"100 °C": {"r²SCAN": -15.2, "r²SCAN+rVV10": -14.3, "PBEsol": -14.5, "RPBE": -13.9}, "400 °C": {"r²SCAN": -6.2, "r²SCAN+rVV10": -5.7, "PBEsol": -5.9, "RPBE": -5.5}, "800 °C": {"r²SCAN": -1.9, "r²SCAN+rVV10": -1.6, "PBEsol": -1.8, "RPBE": -1.5}}}, "r²SCAN's lowest form": {"form": "The guest lies 2.04 Å from the nearest site, which is one of Al.", "guest's nearest atoms' distances, Å": {"Al": [2.07, 2.07, 2.07, 2.07], "Sc": [2.22, 2.22]}, "guest's Bader charge, e": -3.35, "guest's Bader volume, Å³": 20.7, "quanta of the guest's vibrations, meV": [77, 81, 81], "relaxation volume, Å³": 12.8, "strain energy of the fixed cell, eV": 0.03, "atoms around the guest (x y z from it, Å)": "Al -2.07 0.00 0.00; Al 2.07 0.00 0.00; Al 0.00 2.07 0.00; Al 0.00 -2.07 0.00; Sc 0.00 0.00 -2.22; Sc 0.00 0.00 2.22; Al -2.06 2.06 -2.09; Al 2.06 2.06 -2.09"}}, "at the Al vacancy": {"lone vacancy's formation energy, eV": {"r²SCAN": 1.53, "r²SCAN+rVV10": 1.59, "PBEsol": 1.6, "RPBE": 1.36}, "solution energy, with the making of the vacancy, eV": {"from α-rhombohedral B": {"static": {"r²SCAN": 2.31, "r²SCAN+rVV10": 2.3, "PBEsol": 2.29, "RPBE": 2.22}}, "from B₂H₆, leaving H₂": {"static": {"r²SCAN": 2.43, "r²SCAN+rVV10": 2.34, "PBEsol": 2.35, "RPBE": 2.36}, "with zero-point energies": {"r²SCAN": 2.04, "r²SCAN+rVV10": 1.95, "PBEsol": 1.96, "RPBE": 1.98}}}, "binding energy, eV": {"static": {"r²SCAN": 0.78, "r²SCAN+rVV10": 0.87, "PBEsol": 0.87, "RPBE": 0.58}, "with zero-point energies": {"r²SCAN": 0.85, "r²SCAN+rVV10": 0.94, "PBEsol": 0.95, "RPBE": 0.65}}, "agreement": "r²SCAN, r²SCAN+rVV10, PBEsol and RPBE put the static binding energy from 0.58 to 0.87 eV, a spread of 37% of r²SCAN's value.", "log₁₀ of the vacancies per host atom that would trap half of the guests": {"100 °C": {"r²SCAN": -12.4, "r²SCAN+rVV10": -13.6, "PBEsol": -13.7, "RPBE": -9.7}, "400 °C": {"r²SCAN": -7.6, "r²SCAN+rVV10": -8.2, "PBEsol": -8.3, "RPBE": -6.1}, "800 °C": {"r²SCAN": -5.3, "r²SCAN+rVV10": -5.7, "PBEsol": -5.8, "RPBE": -4.4}}, "in r²SCAN": {"form": "The guest is on a site of Al, 0.69 Å from its centre.", "guest's nearest atoms' distances, Å": {"Al": [2.38, 2.38, 2.38, 2.38], "Sc": [2.87, 2.87, 2.87, 2.87]}, "guest's Bader charge, e": -2.28, "guest's Bader volume, Å³": 21.7, "quanta of the guest's vibrations, meV": [27, 34, 34], "relaxation volume, Å³": -7.3, "strain energy of the fixed cell, eV": 0.01, "atoms around the guest (x y z from it, Å)": "Al 0.00 -1.95 -1.36; Al -1.95 0.00 -1.36; Al 1.95 0.00 -1.36; Al 0.00 1.95 -1.36; Sc -1.97 -1.97 0.70; Sc 1.97 -1.97 0.70; Sc -1.97 1.97 0.70; Sc 1.97 1.97 0.70; Al 0.00 0.00 -3.40; Al 0.00 -2.04 2.77; Al -2.04 0.00 2.77; Al 2.04 0.00 2.77; Al 0.00 2.04 2.77"}}, "at the Sc vacancy": {"lone vacancy's formation energy, eV": {"r²SCAN": 2.48, "r²SCAN+rVV10": 2.55, "PBEsol": 2.49, "RPBE": 2.18}, "solution energy, with the making of the vacancy, eV": {"from α-rhombohedral B": {"static": {"r²SCAN": 4.03, "r²SCAN+rVV10": 4.09, "PBEsol": 4.03, "RPBE": 3.65}}, "from B₂H₆, leaving H₂": {"static": {"r²SCAN": 4.16, "r²SCAN+rVV10": 4.13, "PBEsol": 4.09, "RPBE": 3.79}, "with zero-point energies": {"r²SCAN": 3.81, "r²SCAN+rVV10": 3.78, "PBEsol": 3.75, "RPBE": 3.45}}}, "binding energy, eV": {"static": {"r²SCAN": 0.01, "r²SCAN+rVV10": 0.03, "PBEsol": 0.02, "RPBE": -0.04}, "with zero-point energies": {"r²SCAN": 0.03, "r²SCAN+rVV10": 0.06, "PBEsol": 0.05, "RPBE": -0.02}}, "agreement": "r²SCAN, r²SCAN+rVV10, PBEsol and RPBE put the static binding energy from -0.04 to 0.03 eV, and differ on its sign.", "note": "The guest is hardly bound, or repelled, at the places tried near that vacancy, and one further off may bind it more.", "log₁₀ of the vacancies per host atom that would trap half of the guests": {"100 °C": {"r²SCAN": -1.5, "r²SCAN+rVV10": -1.8, "PBEsol": -1.7, "RPBE": -0.8}, "400 °C": {"r²SCAN": -1.4, "r²SCAN+rVV10": -1.6, "PBEsol": -1.5, "RPBE": -1.0}, "800 °C": {"r²SCAN": -1.3, "r²SCAN+rVV10": -1.5, "PBEsol": -1.4, "RPBE": -1.1}}, "in r²SCAN": {"form": "The guest lies 1.66 Å from the nearest site, which is one of Sc. Site with no atom of its own within 0.7 Å: Sc (1.7 Å from the guest).", "guest's nearest atoms' distances, Å": {"Al": [2.08, 2.08, 2.08, 2.08], "Sc": [2.47]}, "guest's Bader charge, e": -3.06, "guest's Bader volume, Å³": 23.3, "quanta of the guest's vibrations, meV": [34, 78, 78], "relaxation volume, Å³": 0.0, "strain energy of the fixed cell, eV": 0.0, "atoms around the guest (x y z from it, Å)": "Al 2.06 0.00 0.33; Al -2.06 0.00 0.33; Al 0.00 2.06 0.33; Al 0.00 -2.06 0.33; Sc 0.00 0.00 2.47; Al 1.99 1.99 -1.68; Al -1.99 1.99 -1.68; Al 1.99 -1.99 -1.68; Al -1.99 -1.99 -1.68"}}}, "run_times": ["a perfect crystal, relaxed in r²SCAN in VASP, 5 runs (1 to 12 atoms): 45 to 417 s each on 32 vCPUs (AMD EPYC, Intel Xeon).", "a perfect crystal, relaxed in PBEsol in VASP, 4 runs (1 to 12 atoms): 27 to 209 s each on 32 vCPUs (AMD EPYC, Intel Xeon).", "a perfect crystal, relaxed in RPBE in VASP, 4 runs (1 to 12 atoms): 27 to 324 s each on 32 vCPUs (AMD EPYC).", "a perfect crystal, relaxed in r²SCAN+rVV10 in VASP, 4 runs (1 to 12 atoms): 52 to 400 s each on 32 vCPUs (AMD EPYC, Intel Xeon).", "a reference gas, relaxed in r²SCAN in VASP, with its vibrations, 2 runs (2 to 8 atoms): 197 to 926 s each on 16 vCPUs (AMD EPYC).", "a reference gas, relaxed in PBEsol in VASP, with its vibrations, 2 runs (2 to 8 atoms): 195 to 347 s each on 16 vCPUs (AMD EPYC).", "a reference gas, relaxed in RPBE in VASP, with its vibrations, 2 runs (2 to 8 atoms): 90 to 338 s each on 16 vCPUs (AMD EPYC).", "a reference gas, relaxed in r²SCAN+rVV10 in VASP, with its vibrations, 2 runs (2 to 8 atoms): 550 to 2,376 s each on 16 vCPUs (AMD EPYC).", "single points in r²SCAN and r²SCAN+rVV10 in VASP, with Bader charges by critic2, and r²SCAN's levels on the fine mesh, 7 runs (107 to 109 atoms): 1,604 to 3,713 s each on 32 vCPUs (AMD EPYC).", "a PBEsol single point in VASP, on the coarse mesh, 7 runs (107 to 109 atoms): 268 to 498 s each on 16 vCPUs (AMD EPYC, Intel Xeon).", "a RPBE single point in VASP, on the coarse mesh, 7 runs (107 to 109 atoms): 397 to 884 s each on 16 vCPUs (AMD EPYC, Intel Xeon).", "a search for forms and paths with the learned potential PET-OMat-S 1.0, which only proposes structures (109 atoms): 350 s on 8 vCPUs (AMD EPYC).", "a search for forms and paths with the learned potential PET-MAD-S 1.6, which only proposes structures (109 atoms): 693 s on 8 vCPUs (Intel Xeon).", "the choice of the next runs, with any further paths from the learned potential PET-OMat-S 1.0, 4 runs: 2 to 3 s each on 4 vCPUs (AMD EPYC, Intel Xeon).", "a r²SCAN single point in VASP, to screen a proposed structure, 16 runs (107 to 109 atoms): 321 to 1,937 s each on 16 vCPUs (AMD EPYC, Intel Xeon).", "a r²SCAN relaxation in VASP, with the guest's force constants, 4 runs (108 to 109 atoms): 1,335 to 3,207 s each on 32 vCPUs (AMD EPYC, Intel Xeon).", "a r²SCAN search for a saddle in VASP, with the guest's force constants and a descent to its ends (109 atoms): 4,693 s on 32 vCPUs (AMD EPYC).", "PBEsol single points in VASP, with and without spin, 4 runs (108 to 109 atoms): 949 to 1,466 s each on 16 vCPUs (AMD EPYC, Intel Xeon).", "a search for single sites' forms with the learned potential PET-MAD-S 1.6, which only proposes structures, 2 runs (107 atoms): 406 to 412 s each on 4 vCPUs (AMD EPYC).", "a search for single sites' forms with the learned potential PET-OMat-S 1.0, which only proposes structures, 2 runs (107 atoms): 220 to 235 s each on 4 vCPUs (AMD EPYC).", "a r²SCAN relaxation in VASP, 2 runs (107 atoms): 782 to 857 s each on 32 vCPUs (AMD EPYC).", "a search for the guest's forms at a vacancy with the learned potential PET-OMat-S 1.0, which only proposes structures, 4 runs (108 atoms): 87 to 123 s each on 8 vCPUs (AMD EPYC, Intel Xeon).", "a search for the guest's forms at a vacancy with the learned potential PET-MAD-S 1.6, which only proposes structures, 2 runs (108 atoms): 267 to 342 s each on 8 vCPUs (AMD EPYC)."]}